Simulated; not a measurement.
{"formula": "Y8AgGe5", "space_group": "I-4", "property": "orbital make-up of the electronic states", "method": {"name": "r²SCAN, with Löwdin's projections of the states", "program": "our DFT code", "known_error": "In our tests on 61 crystals, our DFT code and VASP agreed within 0.05 eV on a centre and 1 point on a share nine times in ten, but another choice of orbitals often changes a share by 10 to 60% of itself, and typically moves a centre by 0.1 eV, or by 0.3 for an early metal's d and 0.7 for a metal's p."}, "notes": ["Our DFT code projects the states on free atoms' orbitals, made orthogonal by Löwdin's method, and our own script averages over energy, so counts and shares are approximate.", "A shell's centre is the mean energy of the middle 80% of its filled states, over all its element's atoms, and its marks are the means around their 10% and 90% points. Its count includes its share of the bonds, so a formally empty shell has one too.", "Energies are from the Fermi level, and states are counted down to −12 eV, or −17 for Y 4d, Ge 4s and Ge 4p. A shell may have gaps between its marks, so its centre is a mean and needn't be a level. Weight in a distant band can pull a mark far out, and the centre too.", "Densities of states are of both spins, and are converged to about 5%, except beside narrow peaks and in dips. Those at the Fermi level are averaged over about 0.1 eV, so beside a steep edge they take in its tail.", "The rest of the states lies in shells that aren't named, such as most elements' outer s, or in no orbital, as between the atoms. Most metals' empty p shells aren't projected on, so their neighbours' counts and shares take in part of that weight.", "The d shell of Y is wide enough to take in part of the neighbours' states, so its weight in the filled states and at the Fermi level can be too high."], "structure": {"cell": {"a": 8.84, "c": 8.922}, "sites": [["Y", "8g", 0.0659, 0.3202, 0.9415], ["Y", "8g", 0.0689, 0.1881, 0.3158], ["Ag", "2a", 0, 0, 0], ["Ge", "2c", 0, 0.5, 0.25], ["Ge", "8g", 0.1292, 0.2508, 0.6273]], "relaxed_in": "r²SCAN", "starting_structure": "a guess, made by putting other elements into a known structure and scaling its cell"}, "values": {"filled_shells": {"Y 4d": {"electrons_per_atom": 2.0, "centre_eV": -2.02, "lower_mark_eV": -6.5, "upper_mark_eV": -0.4}, "Ag 4d": {"electrons_per_atom": 9.7, "centre_eV": -5.4, "lower_mark_eV": -5.6, "upper_mark_eV": -5.3}, "Ge 4s": {"electrons_per_atom": 1.4, "centre_eV": -8.25, "lower_mark_eV": -8.8, "upper_mark_eV": -7.0}, "Ge 4p": {"electrons_per_atom": 3.3, "centre_eV": -1.98, "lower_mark_eV": -3.4, "upper_mark_eV": -1.0}}, "states_at_the_fermi_level_per_eV_per_atom": 0.51, "mean_states_per_eV_per_atom_in_ranges_from_the_fermi_level": {"−1.5 to 0 eV": 0.61, "−0.3 to 0 eV": 0.48, "0 to 0.3 eV": 0.62, "0 to 1.5 eV": 0.69}, "shares_at_the_fermi_level_percent": {"Y 4d": 78, "Ge 4p": 7, "Ge 4s": 1, "the rest": 13}, "states_at_the_fermi_level_per_eV_per_atom_of_its_element": {"Y 4d": 0.7, "Ag 4d": 0.028, "Ge 4s": 0.01, "Ge 4p": 0.11}}, "ground_state": {"method": "r²SCAN", "program": "our DFT code", "energy_above_hull_meV_per_atom": 53, "magnetic_order": "none"}, "notes_on_the_results": {"notes": ["Within 1.5 eV of the Fermi level the density of states, per eV and atom and averaged over about 0.1 eV, is highest (1.03) at −1.40 eV. It stays above half of that from −2.48 to −0.73 eV, which reaches beyond those 1.5 eV. Within 1.5 eV of the Fermi level it is lowest (0.045) at −0.55 eV."]}, "run_times": {"this_property": ["Our DFT code, r²SCAN single point with density of states (14 atoms, 6×6×6 k-mesh, 11×11×11 k-mesh for the density of states): 74 s on 16 vCPUs (AMD EPYC)."]}}